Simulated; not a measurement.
{"material": "amorphous Si₅₇Al₃₃Y₁₀ oxide", "family": "silicate, aluminate and oxynitride glasses", "design": {"Al": 33, "Mg": 0, "Sr": 0, "La": 0, "Y": 10, "Sc": 0, "Ta": 0, "Ti": 0, "nitrogen": 0}, "nominal_atomic_percent": {"Si": 20.47, "Al": 11.85, "Y": 3.59, "O": 64.09}, "method": "One small cell of this glass, which a learned potential quenched from the melt. r²SCAN in the DFT code relaxed the atoms without spin, in a cell whose volume the potential had set, and HSE06 was run on the result. A gap lies between a cell's highest filled and lowest empty levels at Γ, so tail and defect states count. The formation energy is from the elements' crystals and O₂ and N₂ molecules, with no correction. The quench is many orders of magnitude faster than any real melt's, and the glass has no hydrogen or pores, so a deposited film may be denser or lighter. This composition may crystallise or unmix when it is really melted.", "check_against_measurements": "None of these values has been checked against measurements.", "atoms_in_the_cell": {"Al": 9, "O": 50, "Si": 16, "Y": 3}, "shows_crystalline_order": false, "formation_energy_ev_per_atom": -3.057, "r2scan_gap_ev": 3.977, "hse06_gap_ev": 5.142, "relaxation": {"converged": true, "steps": 13, "energy_change_ev": -0.196, "largest_force_left_ev_per_angstrom": 0.036}, "structure_from_the_learned_potential": {"cubic_cell_side_angstrom": 10.292, "positions_angstrom": {"Al": [[8.155, 2.226, 3.907], [0.417, 7.67, 3.233], [6.252, 10.106, 4.444], [6.141, 8.865, 1.444], [1.743, 6.359, 9.486], [7.975, 3.123, 7.795], [6.776, 0.811, 9.283], [5.728, 1.47, 1.834], [4.126, 2.509, 9.475]], "O": [[4.9, 2.834, 2.441], [2.877, 5.74, 8.29], [3.697, 3.454, 4.737], [8.706, 5.331, 1.063], [7.627, 9.082, 4.822], [4.922, 9.649, 5.409], [0.352, 5.362, 9.514], [9.53, 0.391, 1.935], [1.125, 9.389, 3.143], [7.525, 1.877, 2.184], [6.8, 9.174, 8.585], [3.696, 1.785, 7.781], [7.783, 6.364, 5.011], [6.642, 1.891, 7.88], [1.541, 1.49, 1.982], [1.397, 1.704, 6.258], [5.015, 8.648, 0.128], [10.253, 3.152, 0.568], [5.681, 10.122, 2.692], [2.594, 2.672, 10.233], [8.336, 7.392, 9.788], [8.322, 1.522, 9.869], [4.833, 4.073, 9.191], [5.355, 1.455, 0.034], [8.359, 4.103, 9.127], [1.111, 9.574, 0.494], [8.398, 3.921, 4.094], [9.413, 2.533, 7.059], [7.228, 4.097, 6.444], [3.911, 5.34, 2.866], [5.938, 4.56, 4.255], [5.425, 6.673, 8.625], [0.816, 4.188, 5.643], [1.818, 4.087, 2.11], [6.738, 1.511, 4.728], [9.643, 7.618, 1.904], [9.787, 1.765, 4.623], [3.283, 7.458, 5.728], [2.55, 9.941, 6.27], [9.944, 8.009, 4.851], [1.614, 6.419, 3.371], [9.527, 9.483, 8.768], [7.24, 10.055, 0.699], [4.3, 8.913, 7.836], [7.035, 7.428, 1.767], [2.457, 6.36, 0.804], [1.37, 7.922, 8.807], [1.55, 0.339, 8.536], [8.457, 7.816, 7.059], [4.607, 4.851, 6.746]], "Si": [[9.492, 4.48, 10.175], [4.594, 3.995, 3.493], [8.332, 8.405, 8.554], [0.823, 0.068, 1.839], [0.82, 9.346, 9.219], [1.496, 2.879, 1.079], [5.31, 8.274, 8.901], [8.427, 6.933, 1.098], [2.386, 0.942, 7.323], [8.327, 0.949, 1.055], [2.426, 5.594, 2.201], [3.838, 8.844, 6.255], [8.389, 7.799, 5.423], [0.147, 2.774, 5.879], [4.467, 5.355, 8.283], [7.392, 4.798, 4.968]], "Y": [[2.665, 5.368, 5.697], [5.33, 2.786, 6.25], [0.534, 10.14, 5.101]]}}, "structure_relaxed_by_dft": {"cubic_cell_side_angstrom": 10.292, "positions_angstrom": {"Al": [[8.13, 2.182, 3.923], [0.381, 7.681, 3.202], [6.2, 10.093, 4.432], [6.146, 8.876, 1.413], [1.819, 6.412, 9.599], [8.004, 3.127, 7.827], [6.789, 0.813, 9.282], [5.719, 1.483, 1.82], [4.135, 2.531, 9.456]], "O": [[4.87, 2.865, 2.378], [2.958, 5.758, 8.468], [3.739, 3.307, 4.767], [8.664, 5.316, 1.1], [7.554, 9.028, 4.797], [4.864, 9.568, 5.358], [0.419, 5.435, 9.707], [9.532, 0.41, 1.907], [1.099, 9.414, 3.147], [7.522, 1.878, 2.176], [6.817, 9.163, 8.559], [3.654, 1.778, 7.797], [7.788, 6.326, 4.993], [6.685, 1.871, 7.874], [1.577, 1.516, 1.974], [1.363, 1.688, 6.25], [5.034, 8.614, 0.093], [10.266, 3.16, 0.6], [5.66, 10.126, 2.661], [2.633, 2.778, 10.247], [8.335, 7.362, 9.775], [8.336, 1.552, 9.844], [4.934, 3.969, 8.869], [5.359, 1.471, 0.014], [8.454, 4.157, 9.102], [1.126, 9.593, 0.519], [8.459, 3.849, 4.226], [9.377, 2.548, 6.974], [7.19, 4.139, 6.52], [3.825, 5.316, 3.126], [5.976, 4.443, 4.276], [5.501, 6.649, 8.57], [0.836, 4.149, 5.543], [1.839, 4.126, 2.11], [6.714, 1.476, 4.722], [9.644, 7.614, 1.855], [9.798, 1.673, 4.585], [3.116, 7.486, 5.731], [2.526, 9.94, 6.328], [9.906, 8.013, 4.82], [1.567, 6.423, 3.4], [9.534, 9.459, 8.78], [7.242, 10.079, 0.668], [4.306, 8.857, 7.812], [7.033, 7.444, 1.775], [2.569, 6.445, 0.913], [1.418, 7.954, 8.853], [1.492, 0.386, 8.557], [8.475, 7.824, 7.036], [4.507, 5.011, 6.612]], "Si": [[9.52, 4.51, 10.223], [4.605, 3.917, 3.548], [8.337, 8.383, 8.55], [0.825, 0.107, 1.847], [0.826, 9.358, 9.242], [1.514, 2.92, 1.088], [5.346, 8.235, 8.871], [8.4, 6.916, 1.091], [2.341, 0.96, 7.338], [8.328, 0.977, 1.032], [2.437, 5.621, 2.255], [3.785, 8.813, 6.256], [8.353, 7.777, 5.403], [0.127, 2.764, 5.808], [4.483, 5.386, 8.191], [7.403, 4.753, 5.017]], "Y": [[2.644, 5.373, 5.433], [5.291, 2.914, 6.38], [0.55, 10.093, 5.152]]}}, "run_times": ["a learned potential's quench at 7 K/ps in LAMMPS, 4 melts to a run, 4 runs (401 atoms): 4,497 to 4,529 s each on 4 vCPUs (AMD EPYC).", "a learned potential's quench of 6 small cells in LAMMPS (78 atoms): 224 s on 4 vCPUs (AMD EPYC).", "r²SCAN relaxation, 6 runs (78 atoms): 16 to 79 s each on 16 vCPUs (AMD EPYC, Intel Xeon).", "r²SCAN single point, 6 runs (78 atoms): 6 to 12 s each on 16 vCPUs (AMD EPYC).", "HSE06 single point, 6 runs (78 atoms): 13 to 21 s each on 16 vCPUs (AMD EPYC, Intel Xeon)."]}